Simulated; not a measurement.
{"formula": "ZnCm2TiO6", "space_group": "P2_1/c", "property": "Bader charges", "method": {"name": "r²SCAN, with Bader's analysis of the density", "program": "our DFT code", "known_error": "In our tests on over 100 crystals, our DFT code's and VASP's mean charges of an element differed by 0.01 e in the median, and by about 0.3 e at most, in perchlorates, where our DFT code's match a calculation with all the electrons."}, "notes": ["A Bader charge is not an oxidation state: in a salt it's usually smaller, and in an alloy it also counts how the atoms share the space.", "Our own script averages the atoms' charges, and gives any maximum of the density on a bond between two like atoms of a non-metal or metalloid to those atoms.", "The values leave out spin–orbit coupling.", "The remaining notes are on the crystal's structure and ground state.", "Nearly all the compounds of Cm from which the hull is built are copies of like elements' compounds, so a missing competing phase is likelier than usual.", "In a wide-gap oxide of Ti, V, Nb, Ta, Mo or W, the gap in r²SCAN is typically 0 to 15% below the measured edge of absorption, by our tests.", "With spin–orbit coupling a gap in r²SCAN is usually too narrow, so it needn't be nearer the real one than the gap without.", "r²SCAN can choose the wrong magnetic order, or give one to a crystal that really has none."], "values": {"mean_charges_e": {"Zn": 1.36, "Cm": 2.13, "Ti": 2.31, "O": -1.32}, "mean_basin_volumes_Å3": {"Zn": 8.4, "Cm": 16.3, "Ti": 6.7, "O": 12.0}}, "structure": {"cell": {"a": 5.428, "b": 5.677, "c": 9.451, "beta": 124.75}, "sites": [["Zn", "2a", 0, 0, 0], ["Cm", "4e", 0.2337, 0.0605, 0.749], ["Ti", "2d", 0.5, 0, 0.5], ["O", "4e", 0.1592, 0.1907, 0.4506], ["O", "4e", 0.2571, 0.711, 0.446], ["O", "4e", 0.3574, 0.0316, 0.2579]], "relaxed_in": "r²SCAN", "starting_structure": "a guess, made by putting other elements into another crystal's structure, with its cell estimated from like compounds, by learned potentials and a fit to DFT's volumes"}, "ground_state": {"method": "r²SCAN", "program": "our DFT code", "energy_above_hull_meV_per_atom": 7, "magnetic_order": "antiferromagnetic"}, "run_times": {"this_property": ["Our DFT code, r²SCAN single point with Bader charges (20 atoms, 168 k-points, spin-polarised): 84 s on 16 vCPUs (Intel Xeon)."]}}